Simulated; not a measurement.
{"title": "Ar dissolved in Pd₂Si, between its sites and at its vacancies", "series": ["Ar in silicides, at vacancies", "Ar in silicides, between the sites", "Light impurities in Pd₂Si, at Pd vacancies", "Light impurities in Pd₂Si, at Si vacancies", "Light impurities in Pd₂Si, between the sites"], "method": "Plane-wave PAW DFT in VASP 6.6.1, in a neutral periodic cell of the ideal crystal, of fixed size, with no spin–orbit coupling. The supercells have no spin, though PBEsol tested the guest's main structures for a moment. The learned potentials PET-OMat-S 1.0 and PET-MAD-S 1.6 proposed structures and shaped the optimiser's steps, and give none of the values. r²SCAN relaxed them with quicker settings: a coarse 2×2×2 k-mesh, a smearing of 0.2 eV, a cutoff of 400 eV, and softer PAW datasets, some with fewer semicore shells. Those also gave the guest's force constants, by central differences with the host held still. Its final energies are single points at 500 eV, with the recommended or harder datasets, on a 5×5×4 mesh in the coarse mesh's density (Harris's energy), extrapolated from a smearing of 0.1 eV to none. For those each structure was given any symmetry that it had within 0.1 Å, and stretched to those datasets' lattice, which was relaxed at 800 eV. r²SCAN+rVV10, PBEsol and RPBE gave single points at those structures on the coarse mesh, stretched to each one's own lattice (for r²SCAN+rVV10 only to first order, by the pressure), and take r²SCAN's correction for the mesh and its force constants. Each relaxed its own gases and elements.", "search": "Each potential relaxed the guest from starts all over the crystal and within 2.8 Å of each vacancy, and shook the lowest forms. Forms with a neighbour of another element in the vacancy, and the guest at that neighbour's site, were also sought. r²SCAN screened the unlike low ones by single points, and relaxed the likeliest. A lower form can be missed, and the guest meets no other defect or guest. Twenty random cases were searched again, harder and from another seed but with the same potentials. They gave no lower interstitial, and one trap that was 0.04 eV lower. ", "definitions": "A solution energy is that of putting one guest atom in the crystal, in the lowest form found, and is positive where that costs energy. It's static unless it has the zero-point energies, of the guest and the gas alone. At a vacancy the guest may take the empty site or lie beside it, and the removed atom joins its own pure element (face-centred cubic Pd; diamond-cubic Si), so those energies are lower in a crystal that is poor in that element, and the sites are not for one equilibrium. A binding energy is that gained when an interstitial guest meets a vacancy that is already there. A solubility is the guests per host atom in equilibrium with 1 bar of each named gas, for an ideal gas and guests that don't meet. Above about −2 it only says how far the guest's activity must fall for the solution to be dilute, and any compound that the guest forms with the host would cap it. Values at a temperature count the guest's own harmonic vibrations and its equivalent places, but not the host's vibrations, expansion, melting or changes of phase, which can be worth a decade or two. A relaxation volume is the defect's swelling of the crystal at a fixed shape: the rise in the cell's pressure times its volume, over the bulk modulus for an even scaling of the perfect crystal. A free crystal's can differ much where the crystal is anisotropic or its atoms shift under pressure, and a small one even in sign. The strain energy is roughly what the even swelling would release, and hasn't been taken off.", "known_errors": "We found no sound measurement for this sort of guest and host, so these values are unchecked. In tests, a still finer mesh moved solution and binding energies by up to 0.07 eV (6%) in eight cases, harder datasets at 600 eV by up to 0.04 eV (1%) in six, and a self-consistent density moved five solution energies by up to 0.03 eV (1%). Seventeen metals' vacancies were within 3% of a second program's. The fine mesh's own correction can be 0.6 eV (20 to 60%), so the other methods, which borrow it, aren't wholly independent. The cell's size wasn't tested. Relaxation volumes come from the coarse mesh, and were up to 12% off for five interstitials, and probably about 20% for copper's vacancy, though one doubtful test gave 50%.", "doubts": ["Some of these results are doubtful; see the notes after them."], "host": {"name": "Pd₂Si", "structure": "Fe₂P type", "space_group": "P-62m (189)", "r²SCAN lattice constants, Å": [6.475, 6.475, 3.509], "r²SCAN bulk modulus, under a uniform stretch with no relaxation, GPa": 197, "supercell": "108 sites, about 11 Å or more from their images", "formation energy, eV per atom": {"r²SCAN": -0.69, "r²SCAN+rVV10": -0.7, "PBEsol": -0.76, "RPBE": -0.66}, "r²SCAN mean Bader charges, e": {"Pd": -0.39, "Si": 0.77}}, "forms": {"as an interstitial": {"solution energy, eV": {"from Ar gas": {"static": {"r²SCAN": 5.63, "r²SCAN+rVV10": 5.66, "PBEsol": 6.09, "RPBE": 5.74}, "with zero-point energies": {"r²SCAN": 5.67, "r²SCAN+rVV10": 5.7, "PBEsol": 6.13, "RPBE": 5.77}}}, "agreement": "r²SCAN, r²SCAN+rVV10, PBEsol and RPBE put the static solution energy from Ar gas from 5.63 to 6.09 eV, a spread of 8% of r²SCAN's value.", "log₁₀ of the solubility in this form": {"under Ar": {"100 °C": {"r²SCAN": -83.7, "r²SCAN+rVV10": -84.1, "PBEsol": -89.8, "RPBE": -85.1}, "400 °C": {"r²SCAN": -49.6, "r²SCAN+rVV10": -49.8, "PBEsol": -53.0, "RPBE": -50.4}, "800 °C": {"r²SCAN": -33.8, "r²SCAN+rVV10": -33.9, "PBEsol": -35.9, "RPBE": -34.3}}}, "r²SCAN's lowest form": {"form": "The guest lies 1.75 Å from the nearest site, which is one of Si. Sites with no atom of their own within 0.7 Å: Si (1.8 Å from the guest), Si (1.8 Å from the guest). An atom of Si (2.9 Å from the guest) lies off the sites, or shares one. An atom of Si (2.9 Å from the guest) lies off the sites, or shares one.", "guest's nearest atoms' distances, Å": {"Pd": [2.64, 2.64, 2.64, 3.02, 3.02, 3.02, 3.02, 3.02, 3.02], "Si": [2.94, 2.94]}, "guest's Bader charge, e": -0.11, "guest's Bader volume, Å³": 15.7, "quanta of the guest's vibrations, meV": [23, 26, 26], "relaxation volume, Å³": 29.9, "strain energy of the fixed cell, eV": 0.36, "atoms around the guest (x y z from it, Å)": "Pd -0.63 -2.56 0.00; Pd -1.90 1.82 0.00; Pd 2.53 0.74 0.00; Si 0.00 0.00 2.94; Si 0.00 0.00 -2.94; Pd -2.32 -0.41 1.90; Pd 1.51 -1.80 1.90; Pd 0.81 2.21 1.90; Pd -2.32 -0.41 -1.90; Pd 1.51 -1.80 -1.90; Pd 0.81 2.21 -1.90"}}, "at the Pd vacancy": {"site": "Pd has 2 kinds of site, and its lowest vacancy found is on the Wyckoff site 3g with or without the guest.", "lone vacancy's formation energy, eV": {"r²SCAN": 1.56, "r²SCAN+rVV10": 1.7, "PBEsol": 1.72, "RPBE": 1.45}, "solution energy, with the making of the vacancy, eV": {"from Ar gas": {"static": {"r²SCAN": 5.17, "r²SCAN+rVV10": 5.23, "PBEsol": 5.6, "RPBE": 5.29}, "with zero-point energies": {"r²SCAN": 5.21, "r²SCAN+rVV10": 5.26, "PBEsol": 5.64, "RPBE": 5.33}}}, "binding energy, eV": {"static": {"r²SCAN": 2.02, "r²SCAN+rVV10": 2.14, "PBEsol": 2.2, "RPBE": 1.89}, "with zero-point energies": {"r²SCAN": 2.02, "r²SCAN+rVV10": 2.14, "PBEsol": 2.21, "RPBE": 1.9}}, "agreement": "r²SCAN, r²SCAN+rVV10, PBEsol and RPBE put the static binding energy from 1.89 to 2.20 eV, a spread of 15% of r²SCAN's value.", "log₁₀ of the vacancies per host atom that would trap half of the guests": {"100 °C": {"r²SCAN": -28.3, "r²SCAN+rVV10": -30.0, "PBEsol": -30.8, "RPBE": -26.7}, "400 °C": {"r²SCAN": -16.2, "r²SCAN+rVV10": -17.1, "PBEsol": -17.6, "RPBE": -15.3}, "800 °C": {"r²SCAN": -10.6, "r²SCAN+rVV10": -11.1, "PBEsol": -11.4, "RPBE": -10.0}}, "in r²SCAN": {"form": "The guest lies 0.87 Å from the nearest site, which is one of Pd. Sites with no atom of their own within 0.7 Å: Pd (0.9 Å from the guest), Si (2.1 Å from the guest), Si (2.1 Å from the guest). An atom of Si (3.0 Å from the guest) lies off the sites, or shares one. An atom of Si (3.0 Å from the guest) lies off the sites, or shares one.", "guest's nearest atoms' distances, Å": {"Pd": [2.71, 2.71, 2.96, 2.96, 3.06, 3.16, 3.46, 3.46, 3.5], "Si": [3.04, 3.04, 3.13, 3.26, 3.26, 3.48]}, "guest's Bader charge, e": -0.09, "guest's Bader volume, Å³": 17.1, "quanta of the guest's vibrations, meV": [17, 26, 26], "relaxation volume, Å³": 18.2, "strain energy of the fixed cell, eV": 0.13, "atoms around the guest (x y z from it, Å)": "Pd 1.80 0.66 1.92; Pd 1.80 0.66 -1.92; Pd -2.16 -0.78 1.88; Pd -2.16 -0.78 -1.88; Si 0.18 -1.18 2.80; Si 0.18 -1.18 -2.80; Pd 2.55 -1.70 0.00; Si -3.05 0.67 0.00; Pd -1.38 -2.84 0.00; Si 0.30 2.68 1.84; Si 0.30 2.68 -1.84; Pd -2.13 2.17 1.66; Pd -2.13 2.17 -1.66; Si 3.42 0.66 0.00"}}, "at the Si vacancy": {"site": "Si has 2 kinds of site, and its lowest vacancy found is on the Wyckoff site 2c with or without the guest.", "lone vacancy's formation energy, eV": {"r²SCAN": 2.32, "r²SCAN+rVV10": 2.52, "PBEsol": 2.95, "RPBE": 2.1}, "solution energy, with the making of the vacancy, eV": {"from Ar gas": {"static": {"r²SCAN": 5.75, "r²SCAN+rVV10": 5.86, "PBEsol": 6.5, "RPBE": 5.88}, "with zero-point energies": {"r²SCAN": 5.79, "r²SCAN+rVV10": 5.9, "PBEsol": 6.54, "RPBE": 5.92}}}, "binding energy, eV": {"static": {"r²SCAN": 2.2, "r²SCAN+rVV10": 2.31, "PBEsol": 2.54, "RPBE": 1.95}, "with zero-point energies": {"r²SCAN": 2.2, "r²SCAN+rVV10": 2.32, "PBEsol": 2.54, "RPBE": 1.96}}, "agreement": "r²SCAN, r²SCAN+rVV10, PBEsol and RPBE put the static binding energy from 1.95 to 2.54 eV, a spread of 27% of r²SCAN's value.", "log₁₀ of the vacancies per host atom that would trap half of the guests": {"100 °C": {"r²SCAN": -30.8, "r²SCAN+rVV10": -32.4, "PBEsol": -35.4, "RPBE": -27.5}, "400 °C": {"r²SCAN": -17.6, "r²SCAN+rVV10": -18.4, "PBEsol": -20.1, "RPBE": -15.7}, "800 °C": {"r²SCAN": -11.4, "r²SCAN+rVV10": -12.0, "PBEsol": -13.0, "RPBE": -10.3}}, "in r²SCAN": {"form": "The guest is on a site of Si, 0.68 Å from its centre.", "guest's nearest atoms' distances, Å": {"Pd": [2.69, 2.69, 2.69, 2.78, 2.78, 2.78, 3.33, 3.33, 3.33], "Si": [3.4]}, "guest's Bader charge, e": -0.08, "guest's Bader volume, Å³": 16.6, "quanta of the guest's vibrations, meV": [19, 24, 24], "relaxation volume, Å³": 19.3, "strain energy of the fixed cell, eV": 0.15, "atoms around the guest (x y z from it, Å)": "Pd -2.52 -0.43 -0.82; Pd 1.64 -1.97 -0.82; Pd 0.89 2.40 -0.82; Pd -0.61 -2.47 1.13; Pd -1.83 1.76 1.13; Pd 2.44 0.70 1.13; Pd -0.71 -2.05 -2.53; Pd -1.42 1.64 -2.53; Pd 2.13 0.41 -2.53; Si 0.00 0.00 3.40"}}}, "notes_on_the_results": {"doubts": ["The fixed cell holds 0.36 eV of strain with the lowest interstitial, and in a larger one its energy would probably be lower by half of that or more."]}, "run_times": ["a perfect crystal, relaxed in r²SCAN in VASP, 4 runs (1 to 9 atoms): 72 to 520 s each on 32 vCPUs (AMD EPYC, Intel Xeon).", "a perfect crystal, relaxed in PBEsol in VASP, 3 runs (1 to 9 atoms): 35 to 534 s each on 32 vCPUs (AMD EPYC, Intel Xeon).", "a perfect crystal, relaxed in RPBE in VASP, 3 runs (1 to 9 atoms): 33 to 388 s each on 32 vCPUs (AMD EPYC, Intel Xeon).", "a perfect crystal, relaxed in r²SCAN+rVV10 in VASP, 3 runs (1 to 9 atoms): 38 to 1,070 s each on 32 vCPUs (AMD EPYC, Intel Xeon).", "a reference gas, relaxed in r²SCAN in VASP, with its vibrations (1 atoms): 55 s on 16 vCPUs (AMD EPYC).", "a reference gas, relaxed in PBEsol in VASP, with its vibrations (1 atoms): 25 s on 16 vCPUs (Intel Xeon).", "a reference gas, relaxed in RPBE in VASP, with its vibrations (1 atoms): 31 s on 16 vCPUs (AMD EPYC).", "a reference gas, relaxed in r²SCAN+rVV10 in VASP, with its vibrations (1 atoms): 80 s on 16 vCPUs (Intel Xeon).", "single points in r²SCAN and r²SCAN+rVV10 in VASP, with Bader charges by critic2, and r²SCAN's levels on the fine mesh, 11 runs (107 to 109 atoms): 1,370 to 7,373 s each on 32 vCPUs (AMD EPYC, Intel Xeon).", "a PBEsol single point in VASP, on the coarse mesh, 11 runs (107 to 109 atoms): 455 to 1,936 s each on 16 vCPUs (AMD EPYC, Intel Xeon).", "a RPBE single point in VASP, on the coarse mesh, 11 runs (107 to 109 atoms): 459 to 2,096 s each on 16 vCPUs (AMD EPYC, Intel Xeon).", "a search for forms and paths with the learned potential PET-OMat-S 1.0, which only proposes structures (109 atoms): 1,431 s on 8 vCPUs (Intel Xeon).", "a search for forms and paths with the learned potential PET-MAD-S 1.6, which only proposes structures (109 atoms): 2,070 s on 8 vCPUs (Intel Xeon).", "the choice of the next runs, with any further paths from the learned potential PET-OMat-S 1.0, 10 runs: 2 to 313 s each on 4 vCPUs (AMD EPYC, Intel Xeon).", "a r²SCAN single point in VASP, to screen a proposed structure, 92 runs (107 to 109 atoms): 421 to 1,830 s each on 16 vCPUs (AMD EPYC, Intel Xeon).", "a r²SCAN relaxation in VASP, with the guest's force constants, 6 runs (108 to 109 atoms): 1,939 to 6,597 s each on 32 vCPUs (AMD EPYC, Intel Xeon).", "a r²SCAN search for a saddle in VASP, with the guest's force constants and a descent to its ends, 12 runs (109 atoms): 1,254 to 17,009 s each on 32 vCPUs (AMD EPYC, Intel Xeon).", "PBEsol single points in VASP, with and without spin, 4 runs (108 to 109 atoms): 1,081 to 1,399 s each on 16 vCPUs (AMD EPYC, Intel Xeon).", "a search for single sites' forms with the learned potential PET-MAD-S 1.6, which only proposes structures, 2 runs (107 atoms): 1,439 to 1,622 s each on 4 vCPUs (AMD EPYC).", "a search for single sites' forms with the learned potential PET-OMat-S 1.0, which only proposes structures, 2 runs (107 atoms): 1,088 to 1,209 s each on 4 vCPUs (AMD EPYC).", "a r²SCAN relaxation in VASP, 4 runs (107 atoms): 832 to 959 s each on 32 vCPUs (AMD EPYC, Intel Xeon).", "a search for the guest's forms at a vacancy with the learned potential PET-OMat-S 1.0, which only proposes structures, 4 runs (108 atoms): 297 to 543 s each on 8 vCPUs (AMD EPYC, Intel Xeon).", "a search for the guest's forms at a vacancy with the learned potential PET-MAD-S 1.6, which only proposes structures, 2 runs (108 atoms): 396 to 488 s each on 8 vCPUs (Intel Xeon)."]}